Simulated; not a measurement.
{"formula": "La3AtO7", "space_group": "Cmcm", "property": "relaxed structure and formation energy", "method": {"name": "r²SCAN", "program": "our DFT code", "known_error": "On oxides and halides in our tests, it missed measured formation enthalpies by 0.07 eV per atom and volumes by 1% on average."}, "notes": ["A learned potential took the relaxation's first steps, and DFT finished it. No distortion of lower symmetry was looked for, except any that an order of spins or orbitals brings, so the crystal may be unstable against one.", "The values with spin–orbit coupling rest on a further run, with no atom moved. All the others leave it out. In our tests on six compounds, our DFT code and VASP differed by 0.01 eV per atom on average in the coupling's effect on the formation energy.", "The hull is built from a list of measured and predicted phases of these elements, in the same method. Most of those were relaxed by a learned potential and then loosely by DFT, which in a few left the potential's cell as it was.", "A label such as La1 counts that element's sites, in the structure's order.", "Our list of phases has no other structure of this formula, so none was compared.", "Nearly all the compounds of At from which the hull is built are copies of like elements' compounds, so a missing competing phase is likelier than usual.", "Spin–orbit coupling, left out unless a result names it, is strong in At. In our r²SCAN tests it raised four astatides' formation energies by 0.2 eV per At atom, lowered KAtF₄'s by as much, and narrowed the astatides' gaps by up to 0.9 eV.", "Astatine has no stable isotope, so this crystal is radioactive.", "The gap in r²SCAN is typically 20 to 30% too narrow, by our tests.", "With spin–orbit coupling a gap in r²SCAN is usually too narrow, so it needn't be nearer the real one than the gap without."], "values": {"formation_energy_eV_per_atom": -2.739, "energy_above_hull_meV_per_atom": 0, "band_gap_eV": 2.31, "gap_is_direct": false, "least_direct_gap_eV": 2.39, "density_g_per_cm3": 6.83, "volume_Å3_per_atom": 16.33, "magnetic_order": "none", "formation_energy_with_spin_orbit_eV_per_atom": -2.679, "band_gap_with_spin_orbit_eV": 1.53, "least_direct_gap_with_spin_orbit_eV": 1.68, "dimensions_of_bonding": 3, "is_polar": false, "nearest_neighbours_Å": {"At–O": 2.15, "La–O": 2.36}, "neighbours": {"La1": "8 O (2 at 2.48, 2 at 2.53 and 4 at 2.74 Å) [LaO₈ cube]", "La2": "7 O at 2.36 to 2.64 Å", "At": "6 O (4 at 2.15 and 2 at 2.17 Å)", "O1 and O3": "4 La at 2.36 to 2.53 Å", "O2": "2 At at 2.17 Å (136° apart) and 2 La at 2.64 Å", "O4": "1 At at 2.15 Å and 3 La (1 at 2.42, 1 at 2.59 and 1 at 2.74 Å)"}, "shortest_distances_of_other_pairs_Å": {"La–La": 3.74}, "lowest_mixture_of_other_formulas": [{"formula": "La6AtO12", "space_group": "R-3", "share_of_atoms": 0.823, "formation_energy_eV_per_atom": -3.071, "structure_is_by_analogy": true}, {"formula": "LaAt3O9", "space_group": "Cc", "share_of_atoms": 0.169, "formation_energy_eV_per_atom": -1.075, "structure_is_by_analogy": true}, {"formula": "At", "share_of_atoms": 0.009}], "energy_above_that_mixture_meV_per_atom": -32}, "structure": {"cell": {"a": 7.916, "b": 11.289, "c": 8.038}, "sites": [["La", "4a", 0, 0, 0], ["La", "8g", 0.2363, 0.2627, 0.25], ["At", "4b", 0, 0.5, 0], ["O", "4c", 0, 0.1355, 0.25], ["O", "4c", 0, 0.4276, 0.25], ["O", "4c", 0, 0.8711, 0.25], ["O", "16h", 0.2034, 0.3757, 0.528]], "relaxed_in": "r²SCAN", "before_relaxation": {"source": "a guess, made by putting other elements into another crystal's structure, with its cell estimated from like compounds, by learned potentials and a fit to DFT's volumes", "space_group": "Cmcm", "cell": {"a": 7.896, "b": 11.202, "c": 7.952}, "sites": [["La", "4a", 0, 0, 0], ["La", "8g", 0.2369, 0.2629, 0.25], ["At", "4b", 0, 0.5, 0], ["O", "4c", 0, 0.1357, 0.25], ["O", "4c", 0, 0.4161, 0.25], ["O", "4c", 0, 0.8714, 0.25], ["O", "16h", 0.2089, 0.3768, 0.5238]]}}, "notes_on_the_results": {"notes": ["Through its 8 O, La1 shares edges with 10 La and 2 At. Through its 7 O, La2 shares edges with 7 La and 2 At, and corners with 1 La and 2 At. Through its 6 O, At shares edges with 6 La, and corners with 4 La and 2 At (At–O–At 136°).", "The formation energy is relative to double hcp La, solid At₂ (a calculated form, as the solid has never been made) and O₂ molecules.", "The relaxed crystal is itself among the listed phases, one built by analogy with a form of La₃IO₇.", "No moments survive from a start with parallel spins.", "The band gap is indirect, from the zone-boundary point k = (0, 1, 0) to Γ. The least direct gap lies at the zone-boundary point k = (0, 1, 0). Here k is in the reciprocal axes of the conventional cell."]}, "run_times": {"relaxation_and_ground_state": ["The learned potential PET-MAD, first guess at the structure, which DFT may not use (22 atoms): 17 s on 4 vCPUs (Intel Xeon).", "Our DFT code, r²SCAN single point, 2 runs (22 atoms): 17 s (16 k-points) and 64 s (36 k-points, spin-polarised) on 4 vCPUs (Intel Xeon).", "Our DFT code, r²SCAN single point (22 atoms, 128 k-points): 21 s on 16 vCPUs (Intel Xeon).", "Our DFT code, r²SCAN relaxation (22 atoms, 36 k-points, 10 steps): 70 s on 16 vCPUs (Intel Xeon).", "Our DFT code, r²SCAN single point with band energies (22 atoms, 36 k-points, bands at 52 k-points): 25 s on 16 vCPUs (Intel Xeon).", "Our DFT code, r²SCAN single point with band energies (22 atoms, 36 k-points, bands at 20 k-points): 37 s on 4 vCPUs (Intel Xeon).", "Our DFT code, r²SCAN+SOC single point with band energies, 2 runs (22 atoms, 16 k-points): 82 s (bands at 10 k-points) and 11 min (with a search for the band edges over many further k-points) on 16 vCPUs (Intel Xeon).", "Together these used 3.9 vCPU-hours."]}}